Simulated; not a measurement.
{"formula": "Ca2SnSe4", "space_group": "Pnma", "property": "orbital make-up of the electronic states", "method": {"name": "r²SCAN+rVV10, with Löwdin's projections of the states", "program": "our DFT code", "known_error": "In our tests on 61 crystals, our DFT code and VASP agreed within 0.05 eV on a centre and 1 point on a share nine times in ten, but another choice of orbitals often changes a share by 10 to 60% of itself, and typically moves a centre by 0.1 eV, or by 0.3 for an early metal's d and 0.7 for a metal's p."}, "notes": ["Our DFT code projects the states on free atoms' orbitals, made orthogonal by Löwdin's method, and our own script averages over energy, so counts and shares are approximate.", "A shell's centre is the mean energy of the middle 80% of its filled states, over all its element's atoms, and its marks are the means around their 10% and 90% points. Its count includes its share of the bonds, so a formally empty shell has one too.", "Energies are from the valence-band top, and states are counted down to −17 eV. A shell may have gaps between its marks, so its centre is a mean and needn't be a level. Weight in a distant band can pull a mark far out, and the centre too.", "The shares of the highest filled and the lowest empty state are means over any states that are degenerate with them. Those within 0.3 eV can differ, since a flatter band nearby can outweigh that state.", "The rest of the states lies in shells that aren't named, such as most elements' outer s, or in no orbital, as between the atoms. Most metals' empty p shells aren't projected on, so their neighbours' counts and shares take in part of that weight.", "The empty d shell of Ca is projected on for the shares, and not for the counts.", "The d shell of Ca is wide enough to take in part of the neighbours' states, so its weight in the filled states can be too high.", "These states are calculated without spin–orbit coupling, which would split Se 4p and Sn 5p.", "The remaining notes are on the crystal's structure and ground state.", "The gap in r²SCAN+rVV10 is typically 20 to 30% too narrow, by our tests.", "With spin–orbit coupling a gap in r²SCAN+rVV10 is usually too narrow, so it needn't be nearer the real one than the gap without."], "caution": "The crystal's structure or ground state is in some doubt; see the notes after the results.", "structure": {"cell": {"a": 14.447, "b": 8.51, "c": 6.826}, "sites": [["Ca", "4a", 0, 0, 0], ["Ca", "4c", 0.2292, 0.25, 0.4889], ["Sn", "4c", 0.4084, 0.25, 0.9095], ["Se", "4c", 0.0688, 0.25, 0.7446], ["Se", "4c", 0.4072, 0.25, 0.2755], ["Se", "8d", 0.1709, 0.519, 0.2432]], "relaxed_in": "r²SCAN+rVV10", "starting_structure": "a guess, made by putting other elements into another crystal's structure, and relaxing or resizing it with learned potentials"}, "values": {"filled_shells": {"Sn 5s": {"electrons_per_atom": 1.2, "centre_eV": -7.63, "lower_mark_eV": -12.6, "upper_mark_eV": -6.2}, "Sn 5p": {"electrons_per_atom": 2.1, "centre_eV": null, "lower_mark_eV": null, "upper_mark_eV": -2.1}, "Se 4p": {"electrons_per_atom": 5.0, "centre_eV": -1.47, "lower_mark_eV": -3.4, "upper_mark_eV": -0.5}}, "shares_within_0.3_eV_of_the_valence_band_top_percent": {"Se 4p": 95, "Ca 3d": 3, "the rest": 2}, "shares_within_0.3_eV_of_the_conduction_band_bottom_percent": {"Se 4p": 41, "Sn 5s": 31, "Ca 3d": 17, "Sn 5p": 1, "the rest": 10}, "shares_of_the_highest_filled_state_percent": {"Se 4p": 98, "Ca 3d": 1, "the rest": 2}, "shares_of_the_lowest_empty_state_percent": {"Se 4p": 40, "Sn 5s": 32, "Ca 3d": 19, "Sn 5p": 1, "the rest": 9}}, "ground_state": {"method": "r²SCAN+rVV10", "program": "our DFT code", "energy_above_hull_meV_per_atom": 37, "magnetic_order": "none"}, "notes_on_the_results": {"notes": ["Part of Sn 5p lies far down, among the s bands, which pull its lower mark down to −11.8 eV, and can pull its centre too, which comes out at −4.71 eV, so neither is given as a value.", "The remaining notes are on the crystal's structure and ground state.", "The ground state's band edges weren't searched for again with spin–orbit coupling, so its gap with that may be too wide."]}, "run_times": {"this_property": ["Our DFT code, r²SCAN+rVV10 single point with density of states, 2 runs (28 atoms, 36 k-points, 224-point k-mesh for the density of states): 1.8 to 2.0 min each on 16 vCPUs (AMD EPYC).", "Of these, the runs added for the analysis of the shells (methods run: r²SCAN+rVV10) used 28 vCPU-minutes.", "Of these, the runs added for the analysis of the band edges (methods run: r²SCAN+rVV10) used 31 vCPU-minutes.", "A calculation may also rest on runs that weren't added for it."]}}